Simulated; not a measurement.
{"material": "P4/mmm NbRu(111) on R-3m KHoS₂(10-14)", "family": "metals on semiconductors and insulators", "design": {"substrate": "KHoS2", "film": "NbRu", "fit": 1}, "method": "One abrupt interface between two stoichiometric slabs in vacuum, at 0 K, with the film strained to the substrate. Indices are on the axes of each space group's standard setting. Each crystal was relaxed beforehand in r²SCAN+rVV10 in VASP. The learned potential PET-MAD ranked its faces and endings, and with D3 chose the arrangement, and but for magnetic metals and some other magnets set the film's thinning and inner displacements and each slab's far face, which DFT holds as they are. r²SCAN+rVV10 in our DFT code (PAW, 480 eV, dipole correction) relaxed up to 6 Å on each side of the interface, and the same atoms of each slab alone, for up to three pairs of endings. The values are those of the pair with the highest work of separation less the cost of its two cuts, which is the potential's less what the bare slabs gain in DFT. Band edges are those of the unstrained bulk crystals in HSE06, plus any spin–orbit shift from r²SCAN in VASP, lined up by the atoms' potentials in each slab's middle, and followed to the interface along any field there.", "check_against_measurements": {"summary": "The barriers were compared with published measurements on 249 pairs, whatever face was measured and with a pair's two barriers related by its measured gap, and were 0.45 eV off for electrons and 0.53 for holes (root mean square), with the largest misses on wide gaps. Their differences between two substrates under one metal beat predicting none, though for electrons only narrowly without the gaps of over 5 eV, but those between two metals on one substrate didn't: they were 0.44 eV off against 0.38, though 70% of those measured at 0.2 eV or more had the right sign. The works were compared with those of 62 pairs, mostly from liquid drops on ceramics or glass and then raised by 28% (the median by which the solid metals' calculated surface energies exceed their liquids' measured surface tensions), and were 0.76 J/m² too high on average, most of all on nitrides, SiC and diamond, and their differences were worse than predicting none (1.04 against 0.54 J/m²). The dipole is unchecked. Where two metals' barriers were calculated to differ by 0.65 eV or more, the measured difference was typically a third of that, so a ranking of metals is the calculation's, and may not hold in real contacts. The 25 electron barriers that were calculated at 0.6 eV or less, with 1.5 eV or more for holes, were 0.5 eV too low on average. About a fifth of the library was added after this comparison: most of its magnets, ordered alloys and semimetals, every crystal of over 24 atoms, and those with Pr, Nd or a noble gas. Eleven electron barriers with those metals, seven of them Cr's, were then 0.77 eV off, or 0.43 without Cr on BN, which was 2.2 eV too low. Three more were stopped unfinished.", "properties": {"electron barrier": {"bar": "missed, with an error in a change of substrate of 0.63 eV, against a bar of 0.40 and 1.31 for predicting no change", "least_change_taken_as_resolved": "0.65 eV"}, "hole barrier": {"bar": "missed, with an error in a change of substrate of 0.80 eV, against a bar of 0.40 and 1.71 for predicting no change", "least_change_taken_as_resolved": "0.8 eV"}}, "failed": {"a barrier's change between two metals on one substrate": "an error of 0.44 eV, against a bar of 0.40 and 0.38 for predicting no change", "work of separation": "an error in a change of 1.04 J/m², against a bar of 0.45 and 0.54 for predicting no change"}}, "known_limit": "Against measurements of liquid metals on crystals with a gap, this method's works of separation did worse than predicting no change. They are those of ideal, clean faces, and can be many times the measured ones, above all on diamond, SiC and nitrides. Where our DFT code holds a lanthanide's 4f shell in the core, it uses pslibrary's PAW files with an added f projector. That projector was set by agreement with VASP, so a repeat in VASP isn't wholly independent.", "warnings": ["The 4f electrons of Ho are held in the core, as for a trivalent atom, by pslibrary's PAW files with an added f projector that was set by agreement with VASP.", "Nothing tests how far the two crystals would react in time, or whether this interface could be grown. Other faces, endings or oxygen contents can give very different values."], "substrate": {"formula": "KHoS2", "space_group": "R-3m", "lattice_lengths_A": [4.0, 4.0, 21.816], "face": "(10-14)", "cells_in_the_ending": 1, "outer_planes_before_relaxing": "KHoS, S at 0.4 Å, KHoS at 3.0 Å", "on_the_relaxed_bare_face": "each element's outermost atom lies at a depth of 0.0 Å for K, 0.0 Å for S and 0.4 Å for Ho", "hse06_gap_eV": 3.18, "r2scan_rvv10_gap_without_spin_orbit_coupling_eV": 2.65, "spin_orbit_coupling_included": true, "bare_ionisation_energy_eV": 5.36, "bare_electron_affinity_eV": 2.18}, "film": {"formula": "NbRu", "space_group": "P4/mmm", "lattice_lengths_A": [3.039, 3.039, 3.399], "face": "(111)", "cells_in_the_ending": 1, "outer_planes_before_relaxing": "Ru, Nb at 0.9 Å, Ru at 1.8 Å, Nb at 2.7 Å", "on_the_relaxed_bare_face": "each element's outermost atom lies at a depth of 0.0 Å for Ru and 0.5 Å for Nb", "note": "The lattice lengths are the unstrained crystal's, and the bare levels the strained film's.", "bare_work_function_eV": 4.41}, "fit": "4 cells of NbRu(111) on 2 of KHoS₂(10-14), with [11-2] along [1-210], in 68.9 Å² and 112 atoms; the film is strained by +0.2% and −0.5% in the plane and +0.3% along its normal", "values": {"electron_barrier_eV": 0.73, "hole_barrier_eV": 2.45, "work_of_separation_J_per_m2": 1.79, "shortest_distance_across_A": 2.42, "interface_dipole_eV": 1.5}, "standard_errors": {}, "definitions": {"electron_barrier_eV": "The substrate's conduction edge less the Fermi level.", "hole_barrier_eV": "The Fermi level less the substrate's valence edge.", "work_of_separation_J_per_m2": "The energy to part the interface into two relaxed slabs, with the film still strained.", "shortest_distance_across_A": "The shortest distance between an atom of the substrate and one of the film.", "interface_dipole_eV": "How far joining raises the film's levels against the substrate's, from where a common vacuum level puts them."}, "search": ["the learned potential PET-MAD, with D3's dispersion, relaxed 32 placings of 2 pairs of endings, and has a work of separation of 1.82 J/m² for this one", "KHoS₂ ends, before relaxing and in one cell of its face, in KHoS, S at 0.4 Å, KHoS at 3.0 Å", "NbRu ends, before relaxing and in one cell of its face, in Ru, Nb at 0.9 Å, Ru at 1.8 Å, Nb at 2.7 Å", "the potential has no spin, and was given Y in place of Ho"], "other_endings": ["in the same DFT with NbRu ending in Nb, Ru at 0.9 Å, Nb at 1.8 Å, Ru at 2.7 Å, which ranks 0.38 J/m² behind: electron barrier 0.63 eV, hole barrier 2.55 eV, dipole +0.47 eV and work of separation 1.46 J/m², with a bare work function of 3.28 eV for NbRu and Nb–S nearest across (its joined cell's furthest atom, of Nb, moved 0.60 Å)"], "bonding": "shortest distance across 2.42 Å (Ru–S, the film's atom first); contacts within 1.17 times their covalent radii and 0.7 Å of both atoms' shortest: Ru–S 5.8 per nm² at 2.42–2.70 Å, Nb–S 4.4 per nm² at 2.64–2.85 Å, Ru–Ho 2.9 per nm² at 2.76–2.81 Å, Ru–K 2.9 per nm² at 2.99–3.01 Å, Nb–Ho 2.9 per nm² at 3.18–3.21 Å, Nb–K 1.5 per nm² at 3.42 Å", "structure": {"cell_A": [[7.999, 0.0, 0.0], [0.0, 8.615, 0.0], [0.0, 0.0, 44.8]], "symbols": "S K Ho S S K Ho S S K Ho S S K Ho S S K Ho S S K Ho S S K Ho S S K Ho S S K Ho S S K Ho S S K Ho S S K Ho S S K Ho S S K Ho S Nb Ru Nb Ru Nb Ru Nb Ru Nb Ru Nb Ru Nb Ru Nb Ru Nb Ru Nb Ru Nb Ru Nb Ru Nb Ru Nb Ru Nb Ru Nb Ru Nb Ru Nb Ru Nb Ru Nb Ru Nb Ru Nb Ru Nb Ru Nb Ru Nb Ru Nb Ru Nb Ru Nb Ru", "substrate_atoms": 56, "positions_from_the_learned_potential_A": [[2.0, 8.48, 6.76], [4.01, 6.0, 6.77], [4.0, 1.61, 7.15], [2.0, 3.52, 7.12], [4.0, 1.72, 9.8], [2.0, 7.89, 9.87], [2.0, 3.64, 9.87], [4.0, 5.49, 10.05], [2.0, 3.63, 12.65], [4.0, 1.19, 12.83], [4.0, 5.49, 12.83], [2.0, 7.36, 13.01], [4.0, 5.49, 15.57], [2.0, 3.04, 15.75], [2.0, 7.35, 15.75], [4.0, 0.6, 15.94], [2.0, 7.34, 18.5], [4.0, 4.9, 18.68], [4.0, 0.59, 18.68], [2.0, 2.46, 18.86], [4.0, 0.57, 21.41], [2.0, 6.73, 21.59], [2.0, 2.45, 21.62], [4.01, 4.31, 21.84], [1.99, 2.31, 24.5], [0.05, 8.41, 24.28], [4.02, 4.52, 24.62], [1.95, 6.22, 24.76], [6.0, 8.48, 6.76], [0.01, 6.0, 6.77], [0.0, 1.61, 7.15], [6.0, 3.52, 7.12], [0.0, 1.72, 9.8], [6.0, 7.89, 9.87], [6.0, 3.64, 9.87], [8.0, 5.49, 10.05], [6.0, 3.63, 12.65], [8.0, 1.19, 12.83], [8.0, 5.49, 12.83], [6.0, 7.36, 13.01], [8.0, 5.49, 15.57], [6.0, 3.04, 15.75], [6.0, 7.35, 15.75], [8.0, 0.6, 15.94], [6.0, 7.34, 18.5], [8.0, 4.9, 18.68], [8.0, 0.59, 18.68], [6.0, 2.46, 18.86], [0.0, 0.57, 21.42], [6.0, 6.73, 21.58], [5.99, 2.44, 21.62], [7.99, 4.3, 21.83], [5.98, 2.35, 24.57], [4.0, 0.18, 24.34], [0.02, 4.11, 24.6], [5.94, 6.38, 24.76], [5.16, 3.16, 38.04], [2.46, 3.16, 37.22], [3.8, 1.01, 36.59], [1.13, 1.01, 35.54], [2.5, 3.17, 34.6], [3.83, 1.01, 33.77], [1.23, 1.01, 32.77], [2.66, 3.17, 31.86], [4.02, 1.0, 31.02], [1.4, 1.0, 29.96], [2.71, 3.16, 29.17], [4.05, 0.99, 28.33], [1.35, 1.01, 27.17], [2.69, 3.2, 26.71], [1.16, 5.32, 38.04], [6.46, 5.32, 37.22], [7.8, 3.16, 36.59], [5.13, 3.16, 35.54], [6.5, 5.32, 34.6], [7.83, 3.17, 33.77], [5.23, 3.17, 32.77], [6.66, 5.32, 31.86], [0.03, 3.15, 31.03], [5.39, 3.15, 29.99], [6.71, 5.32, 29.19], [0.08, 3.17, 28.35], [5.36, 3.14, 27.19], [6.72, 5.25, 26.76], [5.16, 7.47, 38.04], [2.46, 7.47, 37.22], [3.8, 5.32, 36.59], [1.13, 5.32, 35.54], [2.5, 7.47, 34.6], [3.83, 5.32, 33.77], [1.23, 5.32, 32.77], [2.66, 7.47, 31.86], [4.03, 5.32, 31.03], [1.39, 5.33, 30.0], [2.71, 7.47, 29.13], [4.08, 5.3, 28.34], [1.37, 5.33, 27.2], [2.73, 7.52, 26.7], [1.16, 1.01, 38.04], [6.46, 1.01, 37.22], [7.8, 7.47, 36.59], [5.13, 7.47, 35.54], [6.5, 1.01, 34.6], [7.83, 7.47, 33.77], [5.23, 7.47, 32.77], [6.66, 1.01, 31.86], [0.02, 7.49, 31.03], [5.39, 7.48, 29.98], [6.7, 1.01, 29.11], [0.04, 7.49, 28.33], [5.36, 7.48, 27.13], [6.71, 1.01, 26.67]], "relaxed_positions_A": [[2.0, 8.48, 6.76], [4.01, 6.0, 6.77], [4.0, 1.61, 7.15], [2.0, 3.52, 7.12], [4.0, 1.72, 9.8], [2.0, 7.89, 9.87], [2.0, 3.64, 9.87], [4.0, 5.49, 10.05], [2.0, 3.63, 12.65], [4.0, 1.19, 12.83], [4.0, 5.49, 12.83], [2.0, 7.36, 13.01], [4.0, 5.49, 15.57], [2.0, 3.04, 15.75], [2.0, 7.35, 15.75], [4.0, 0.6, 15.94], [2.0, 7.34, 18.5], [4.0, 4.9, 18.68], [4.0, 0.59, 18.68], [2.0, 2.46, 18.86], [4.0, 0.58, 21.37], [2.0, 6.72, 21.59], [2.02, 2.46, 21.62], [4.02, 4.31, 21.81], [2.07, 2.34, 24.39], [0.06, 8.43, 24.22], [4.02, 4.47, 24.58], [1.93, 6.16, 24.74], [6.0, 8.48, 6.76], [0.01, 6.0, 6.77], [0.0, 1.61, 7.15], [6.0, 3.52, 7.12], [0.0, 1.72, 9.8], [6.0, 7.89, 9.87], [6.0, 3.64, 9.87], [8.0, 5.49, 10.05], [6.0, 3.63, 12.65], [8.0, 1.19, 12.83], [8.0, 5.49, 12.83], [6.0, 7.36, 13.01], [8.0, 5.49, 15.57], [6.0, 3.04, 15.75], [6.0, 7.35, 15.75], [8.0, 0.6, 15.94], [6.0, 7.34, 18.5], [8.0, 4.9, 18.68], [8.0, 0.59, 18.68], [6.0, 2.46, 18.86], [0.01, 0.59, 21.37], [6.01, 6.73, 21.59], [6.0, 2.44, 21.62], [7.99, 4.28, 21.82], [5.98, 2.32, 24.48], [4.01, 0.12, 24.28], [0.04, 4.05, 24.56], [5.98, 6.32, 24.75], [4.89, 3.11, 38.03], [2.19, 3.1, 37.22], [3.53, 0.95, 36.58], [0.86, 0.95, 35.53], [2.23, 3.11, 34.59], [3.56, 0.95, 33.76], [0.96, 0.95, 32.77], [2.39, 3.11, 31.86], [3.9, 0.94, 30.95], [1.37, 0.95, 29.92], [2.67, 3.12, 29.17], [4.01, 0.93, 28.26], [1.31, 0.99, 27.18], [2.67, 3.18, 26.68], [0.89, 5.26, 38.03], [6.19, 5.26, 37.22], [7.53, 3.1, 36.58], [4.86, 3.11, 35.53], [6.23, 5.26, 34.59], [7.56, 3.11, 33.76], [4.96, 3.11, 32.77], [6.39, 5.26, 31.86], [-0.1, 3.08, 30.96], [5.35, 3.1, 29.95], [6.65, 5.27, 29.17], [0.05, 3.12, 28.28], [5.32, 3.05, 27.16], [6.72, 5.13, 26.73], [4.89, 7.41, 38.03], [2.19, 7.41, 37.22], [3.53, 5.26, 36.58], [0.86, 5.26, 35.53], [2.23, 7.41, 34.59], [3.56, 5.26, 33.76], [0.96, 5.26, 32.77], [2.39, 7.41, 31.86], [3.9, 5.26, 30.96], [1.31, 5.26, 29.98], [2.66, 7.4, 29.12], [4.06, 5.25, 28.26], [1.33, 5.31, 27.17], [2.73, 7.51, 26.69], [0.89, 0.95, 38.03], [6.19, 0.95, 37.22], [7.53, 7.41, 36.58], [4.86, 7.41, 35.53], [6.23, 0.95, 34.59], [7.56, 7.41, 33.76], [4.96, 7.41, 32.77], [6.39, 0.95, 31.86], [-0.11, 7.45, 30.95], [5.33, 7.43, 29.95], [6.64, 0.95, 29.11], [0.0, 7.42, 28.27], [5.31, 7.38, 27.09], [6.71, 0.92, 26.67]], "largest_force_eV_per_A": 0.066}, "run_times": ["structure search with the learned potential PET-MAD and D3 (112 atoms): 191 s on 16 vCPUs (AMD EPYC).", "r²SCAN+rVV10 potentials and edges of a bulk crystal in our DFT code (4 atoms): 6 s on 16 vCPUs (AMD EPYC).", "HSE06 band edges of a bulk crystal in our DFT code (4 atoms): 18 s on 16 vCPUs (AMD EPYC).", "r²SCAN+rVV10 relaxation of a slab in our DFT code, 5 runs (56 to 112 atoms): 39 to 361 s each on 16 vCPUs (AMD EPYC, Intel Xeon).", "r²SCAN+rVV10 single point of a slab in our DFT code, 5 runs (56 to 112 atoms): 62 to 351 s each on 16 vCPUs (Intel Xeon)."]}